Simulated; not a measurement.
{"property": "how strain changes a point defect's energies", "host": "zinc-blende ZnS", "formula": "ZnS", "defect": "P on a site of S", "symbol": "P_S", "method": "Plane-wave PAW DFT, in a supercell of 256 sites with one k-point away from Γ, Gaussian smearing of 0.01 eV and no symmetry, at 0 K and without vibrations, dispersion or spin–orbit coupling. Each charge starts from its own lowest site, structure and spin, which a search of many sites, rebonded shapes and random moves had found in r²SCAN and HSE06, without strain. HSE06 relaxed the atoms to 0.005 eV/Å without strain, and to 0.01 at each strain of the series. DD-r²SCAN and r²SCAN each moved the atoms again, without strain. Each method has its own lattice and elastic constants, and its cutoff's middle is 390 eV in HSE06, 450 eV in DD-r²SCAN and 450 eV in r²SCAN. DD-r²SCAN is a dielectric-dependent global hybrid on r²SCAN, whose 18.4% of exact exchange is the inverse of r²SCAN's optical permittivity. G₀W₀ gives only the slope of the host's gap, on r²SCAN's orbitals and lattice and among 6×6×6 k-points. Each relaxed cell was searched for lower electronic states, with an open shell's net spin held. A strained one starts from the unstrained structure and magnetic order, so another form may come lower under strain. Dipoles come from the stress less the perfect supercell's, averaged over the defect's own symmetry. Charged formation energies have Kumagai and Oba's correction, with r²SCAN's static permittivity and its slope in the strain. Their dipoles take the band edge's own slope, in place of the program's estimated offset.", "known_error": "Against measurements, and as a share of their mean size, HSE06 missed the volumes of 12 dopants in Si, Ge, GaAs and diamond by 20% on average, the pressure shifts of 16 levels in Si, Ge, GaAs and InP by 19%, and the traceless dipoles of 6 defects in Si and diamond by 26%, with every clear sign right. Most of those levels' shifts are largely the band's own. No other host was checked, and so no oxide or nitride.", "definitions": "Strain and stress are positive in tension. The conventional cell's a lies along x and its b in the plane of x and y, and tensors are listed as xx, yy, zz, yz, xz and xy. The elastic dipole is minus the formation energy's slope in the strain, with the atoms' chemical potentials fixed. The relaxation volume is that energy's slope in the pressure, where 1 Å³ is 6.24 meV/GPa. It's the crystal's change of volume at a fixed number of sites. An atom's listed neighbours are only its nearest, and may leave out bonds that are over about a tenth longer. A charged defect's values depend on where its electrons go, and have the Fermi level tied to the valence band's top unless they name the conduction band. Where a strain splits either edge, dipoles and slopes take its mean, while the series takes the highest valence state and the lowest conduction one. Under biaxial strain the crystal is a film on the named plane with a free face, and under uniaxial stress a bar along the named direction with free sides, both by linear elasticity. Planes or directions that are alike in HSE06 are listed apart where another method tells them apart. They may be alike only by chance. Otherwise that method's state has less symmetry, or a slight distortion was averaged away in HSE06, and then which of them is singled out is arbitrary. Slopes are for the printed orientation under each equivalent plane or direction. The series takes at each sign the one that lowers the energy most, as if the defect could turn. Each charge is oriented and turned by itself, so the difference of two charges' printed slopes needn't be a level's.", "notes": ["By the search it can also take the charge +3, at which it wasn't strained.", "In r²SCAN the dipole of the charge 0 has other axes than in HSE06, so that state has turned or taken another distortion."], "host_crystal": {"space_group": "F-43m", "a_b_c_Å": {"HSE06": [5.425, 5.425, 5.425], "DD-r²SCAN": [5.393, 5.393, 5.393], "r²SCAN": [5.39, 5.39, 5.39]}, "volume_per_atom_Å3": {"HSE06": 19.96, "DD-r²SCAN": 19.61, "r²SCAN": 19.58}, "bulk_modulus_GPa": {"HSE06": 75, "DD-r²SCAN": 80, "r²SCAN": 79}, "elastic_constants_in_HSE06_GPa": {"C11": 103, "C12": 61, "C44": 48}, "band_gap_eV": {"HSE06": 3.28, "DD-r²SCAN": 3.93, "r²SCAN": 2.71}, "gap_under_pressure_meV_per_GPa": {"HSE06": 63.2, "DD-r²SCAN": 61.6, "r²SCAN": 58.5, "G₀W₀": 63.8}, "dipole_to_add_per_unit_charge_for_the_conduction_band_in_HSE06_eV": [4.7, 4.7, 4.7, 0.0, 0.0, 0.0]}, "states": [{"charge": 1, "net_spin_μB": 0, "structure_in_HSE06": {"point_group_within_0.04_Å": "m", "in_words": "One P has 1 S at 2.22 Å and 3 Zn at 2.29 to 2.35 Å, and lies 0.85 Å from a site of S, which in the perfect crystal has 4 neighbours at a mean 2.35 Å. The host's other largest moves are S by 0.86 Å, Zn by 0.56 Å, Zn by 0.49 Å and Zn by 0.47 Å.", "nearest_atoms_Å": ["P 0.00 0.00 0.00", "S 1.57 0.02 1.57", "Zn 0.58 -2.13 0.58", "Zn 0.90 1.14 -1.85", "Zn -1.85 1.14 0.90", "Zn -2.18 -1.96 -2.18", "Zn 3.77 -1.96 3.77"]}, "Bader_charges_and_volumes_in_HSE06": "P -0.41 e and 25.4 Å³; the perfect host's S -0.98 e and 26.7 Å³; the perfect host's Zn +0.98 e and 13.2 Å³", "elastic_dipole_eV": {"HSE06": [6.7, 12.6, 6.7, 0.1, -3.2, 0.1], "DD-r²SCAN": [6.6, 12.7, 6.6, 0.0, -3.8, 0.0], "r²SCAN": [6.4, 12.3, 6.4, 0.0, -3.8, 0.0]}, "relaxation_volume_Å3": {"HSE06": 18.5, "DD-r²SCAN": 17.2, "r²SCAN": 17.1}, "relaxation_volume_with_the_Fermi_level_at_the_conduction_band_Å3": {"HSE06": 28.6, "DD-r²SCAN": 27.1, "r²SCAN": 26.4}, "slopes_of_the_formation_energy": {"meV_per_%_of_biaxial_strain": {"(0 0 1), (1 0 0)": {"HSE06": -114, "DD-r²SCAN": -113, "r²SCAN": -111}, "(0 1 0)": {"HSE06": 14, "DD-r²SCAN": 20, "r²SCAN": 20}}, "meV_per_%_of_strain_under_uniaxial_stress": {"[1 1 0], [0 1 1]": {"HSE06": -59, "DD-r²SCAN": -58, "r²SCAN": -57}, "[1 -1 0], [0 1 -1]": {"HSE06": -57, "DD-r²SCAN": -58, "r²SCAN": -57}, "[1 0 -1]": {"HSE06": -25, "DD-r²SCAN": -27, "r²SCAN": -26}, "[1 0 1]": {"HSE06": 39, "DD-r²SCAN": 47, "r²SCAN": 47}}}}, {"charge": 0, "net_spin_μB": 1, "structure_in_HSE06": {"point_group_within_0.04_Å": "3m", "in_words": "One P has 3 Zn at 2.33 Å and 1 Zn at 2.57 Å, and lies on a site of S, which in the perfect crystal has 4 neighbours at a mean 2.35 Å. The largest moments, in μB, are 0.51 on P and 0.12 on Zn.", "nearest_atoms_Å": ["P 0.00 0.00 0.00", "Zn 1.28 -1.46 1.28", "Zn -1.46 1.28 1.28", "Zn 1.28 1.28 -1.46", "Zn -1.48 -1.49 -1.49"]}, "Bader_charges_and_volumes_in_HSE06": "P -0.74 e and 27.5 Å³", "elastic_dipole_eV": {"HSE06": [1.6, 1.6, 1.6, -1.3, -1.3, -1.3], "DD-r²SCAN": [1.7, 1.7, 1.7, -1.4, -1.4, -1.4], "r²SCAN": [-1.2, 1.7, 1.7, 0.0, 0.0, 0.0]}, "relaxation_volume_Å3": {"HSE06": 3.4, "DD-r²SCAN": 3.3, "r²SCAN": 1.5}, "slopes_of_the_formation_energy": {"meV_per_%_of_biaxial_strain": {"(0 0 1), (0 1 0)": {"HSE06": -13, "DD-r²SCAN": -13, "r²SCAN": 15}, "(1 0 0)": {"HSE06": -13, "DD-r²SCAN": -13, "r²SCAN": -48}}, "meV_per_%_of_strain_under_uniaxial_stress": {"[1 1 0], [1 0 1]": {"HSE06": 6, "DD-r²SCAN": 7, "r²SCAN": 8}, "[1 -1 0], [1 0 -1]": {"HSE06": -20, "DD-r²SCAN": -21, "r²SCAN": 8}, "[0 1 1]": {"HSE06": 6, "DD-r²SCAN": 7, "r²SCAN": -25}, "[0 1 -1]": {"HSE06": -20, "DD-r²SCAN": -21, "r²SCAN": -25}}}}, {"charge": -1, "net_spin_μB": 0, "structure_in_HSE06": {"point_group_within_0.04_Å": "-43m", "in_words": "One P has 4 Zn at 2.28 Å, and lies on a site of S, which in the perfect crystal has 4 neighbours at a mean 2.35 Å.", "nearest_atoms_Å": ["P 0.00 0.00 0.00", "Zn 1.32 1.32 -1.32", "Zn 1.32 -1.32 1.32", "Zn -1.32 1.32 1.32", "Zn -1.32 -1.32 -1.32"]}, "Bader_charges_and_volumes_in_HSE06": "P -0.96 e and 26.7 Å³", "elastic_dipole_eV": {"HSE06": [1.1, 1.1, 1.1, 0.0, 0.0, 0.0], "DD-r²SCAN": [0.9, 0.9, 0.9, 0.0, 0.0, 0.0], "r²SCAN": [0.8, 0.8, 0.8, 0.0, 0.0, 0.0]}, "relaxation_volume_Å3": {"HSE06": 2.3, "DD-r²SCAN": 1.9, "r²SCAN": 1.5}, "relaxation_volume_with_the_Fermi_level_at_the_conduction_band_Å3": {"HSE06": -7.9, "DD-r²SCAN": -8.0, "r²SCAN": -7.8}, "slopes_of_the_formation_energy": {"meV_per_%_of_biaxial_strain": {"(0 0 1), (0 1 0), (1 0 0)": {"HSE06": -9, "DD-r²SCAN": -8, "r²SCAN": -6}}, "meV_per_%_of_strain_under_uniaxial_stress": {"[1 1 0], [1 -1 0], [1 0 -1], [0 1 1], [0 1 -1], [1 0 1]": {"HSE06": -4, "DD-r²SCAN": -4, "r²SCAN": -3}}}}], "levels": [{"transition": "(+1/0)", "notes": ["In r²SCAN it lies outside the gap."], "above_the_valence_band_eV": {"HSE06": 0.65, "DD-r²SCAN": 0.62, "r²SCAN": -0.17}, "growth_of_its_distance_from_the_valence_band_meV_per_GPa": {"HSE06": -94, "DD-r²SCAN": -87, "r²SCAN": -97}, "growth_of_its_distance_from_the_conduction_band_meV_per_GPa": {"HSE06": 157, "DD-r²SCAN": 148, "r²SCAN": 156}}, {"transition": "(0/-1)", "above_the_valence_band_eV": {"HSE06": 0.85, "DD-r²SCAN": 1.07, "r²SCAN": 0.47}, "growth_of_its_distance_from_the_valence_band_meV_per_GPa": {"HSE06": -7, "DD-r²SCAN": -9, "r²SCAN": 0}, "growth_of_its_distance_from_the_conduction_band_meV_per_GPa": {"HSE06": 71, "DD-r²SCAN": 70, "r²SCAN": 58}}], "agreement_of_the_methods": "Each of the defect's volumes and slopes has 3 methods. Of the 21 that aren't close to zero, they differ on the sign of 4 (the biaxial slope for the charge 0 on (0 0 1), the uniaxial slope for the charge 0 on [1 -1 0], the uniaxial slope for the charge 0 on [0 1 1] and the shift of (0/-1) from the valence band), and their range is a median 18% of the largest size. They differ on the order of the charges' volumes.", "series_in_HSE06": {"hydrostatic_pressure": {"volume_change_%": [-1.5, 0.0, 1.5], "pressure_GPa": [1.16, 0.0, -1.09], "band_gap_eV": [3.355, 3.284, 3.213], "charge_+1": {"change_in_formation_energy_meV": [129, 0, -132], "the_same_at_the_conduction_band_meV": [200, 0, -203], "mean_distance_from_P_to_its_1_nearest_S_Å": [2.221, 2.22, 2.218]}, "charge_0": {"change_in_formation_energy_meV": [24, 0, -25], "mean_distance_from_P_to_its_4_nearest_Zn_Å": [2.372, 2.388, 2.404]}, "charge_-1": {"change_in_formation_energy_meV": [16, 0, -17], "mean_distance_from_P_to_its_4_nearest_Zn_Å": [2.272, 2.28, 2.288]}, "(+1/0)_above_the_valence_band_eV": [0.549, 0.654, 0.761], "(0/-1)_above_the_valence_band_eV": [0.838, 0.846, 0.854]}, "biaxial_strain_on_(0 0 1)_unless_another_is_named": {"strain_%": [-2.0, -1.0, 0.0, 1.0, 2.0], "stress_GPa": [-1.97, -0.95, 0.0, 0.9, 1.75], "volume_change_per_unit_strain": 0.82, "band_gap_eV": [3.3, 3.295, 3.284, 3.194, 3.108], "rise_of_the_valence_top_beyond_its_mean_slope_meV": [58, 27, 0, 50, 95], "what_spin–orbit_coupling_would_add_to_that_rise_meV": [-1, -1, 0, -14, -19], "charge_+1": {"plane": ["(0 1 0)", "(0 1 0)", null, "(0 0 1)", "(0 0 1)"], "change_in_formation_energy_meV": [13, 10, 0, -65, -137], "the_same_at_the_conduction_band_meV": [29, 21, 0, -155, -313], "mean_distance_from_P_to_its_1_nearest_S_Å": [2.213, 2.215, 2.22, 2.217, 2.215]}, "charge_0": {"change_in_formation_energy_meV": [-28, -4, 0, -28, -77], "mean_distance_from_P_to_its_4_nearest_Zn_Å": [2.359, 2.366, 2.388, 2.373, 2.38]}, "charge_-1": {"change_in_formation_energy_meV": [-40, -18, 0, -59, -112], "mean_distance_from_P_to_its_4_nearest_Zn_Å": [2.271, 2.276, 2.28, 2.284, 2.29]}, "(+1/0)_above_the_valence_band_eV": [0.613, 0.64, 0.654, 0.691, 0.714], "(0/-1)_above_the_valence_band_eV": [0.834, 0.832, 0.846, 0.816, 0.811]}, "uniaxial_stress_along_[1 1 0]_unless_another_is_named": {"strain_%": [-1.0, 0.0, 1.0], "stress_GPa": [-0.96, 0.0, 0.93], "volume_change_per_unit_strain": 0.42, "band_gap_eV": [3.26, 3.284, 3.237], "rise_of_the_valence_top_beyond_its_mean_slope_meV": [42, 0, 25], "what_spin–orbit_coupling_would_add_to_that_rise_meV": [-13, 0, -5], "charge_+1": {"direction": ["[1 0 1]", null, "[1 1 0]"], "change_in_formation_energy_meV": [-1, 0, -36], "the_same_at_the_conduction_band_meV": [-25, 0, -83], "mean_distance_from_P_to_its_1_nearest_S_Å": [2.219, 2.22, 2.216]}, "charge_0": {"direction": ["[1 1 0]", null, "[1 -1 0]"], "change_in_formation_energy_meV": [-22, 0, -20], "mean_distance_from_P_to_its_4_nearest_Zn_Å": [2.369, 2.388, 2.391]}, "charge_-1": {"change_in_formation_energy_meV": [-37, 0, -29], "mean_distance_from_P_to_its_4_nearest_Zn_Å": [2.278, 2.28, 2.283]}, "(+1/0)_above_the_valence_band_eV": [0.633, 0.654, 0.67], "(0/-1)_above_the_valence_band_eV": [0.831, 0.846, 0.836]}}, "run_times": ["HSE06 relaxation and search for lower states of the perfect supercell, in the DFT code (256 atoms): 50 s on one H200.", "HSE06 relaxation and search for lower states, in the DFT code, 3 runs (256 atoms): 54 to 65 s each on one H200.", "HSE06 relaxations and searches for lower states under strain of the perfect supercell, in the DFT code, 6 runs (256 atoms): 87 to 180 s each on one H200.", "HSE06 relaxations and searches for lower states under strain, in the DFT code, 3 runs (256 atoms): 9,907 to 25,029 s each on 32 vCPUs (AMD EPYC, Intel Xeon).", "DD-r²SCAN relaxation and search for lower states of the perfect supercell, in the DFT code (256 atoms): 86 s on one H200.", "DD-r²SCAN relaxation and search for lower states, in the DFT code, 3 runs (256 atoms): 90 to 105 s each on one H100.", "r²SCAN relaxation and search for lower states of the perfect supercell, in the DFT code (256 atoms): 191 s on 32 vCPUs (AMD EPYC).", "r²SCAN relaxation and search for lower states, in the DFT code, 3 runs (256 atoms): 200 to 817 s each on 32 vCPUs (AMD EPYC, Intel Xeon)."]}